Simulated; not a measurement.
{"film": "amorphous In–Ga–Zn oxide (In:Ga:Zn = 1:3:6)", "defect": "an added H₂ molecule", "series": "H₂ molecules in amorphous In–Ga–Zn oxide (In:Ga:Zn = 1:3:6), from site to site", "method": "Plane-wave PAW DFT in our DFT code, at the one k-point (¼, ¼, ¼) and at the film's own fixed lattice. r²SCAN found the structures, with the middle of a smooth cutoff at 330 eV in the searches and then at 540 eV. HSE06, DD-PBE0 and HISS are single points at those structures, at 510 eV. DD-PBE0 has 1/ε∞ = 0.288 of exact exchange, by the film's calculated ε∞, and HISS is a double range-separated hybrid. An even number of electrons was relaxed without spin, and then tested for a lower magnetic state in r²SCAN, but in the hybrids only at saddles with a narrow gap. \"HSE06, relaxed\" is no single point, but has each structure converged again in HSE06. At each charge DFT relaxed starting structures about the site, and for a full shell that stayed there a learned potential proposed more. The lowest form at the site was taken, which needn't be the lowest in the cell. Where hops were searched, it then settled, step by step, into any lower minimum that it reaches with its electrons kept, either over less than 0.2 eV or, if that minimum is no hop away, by a way no higher than its lowest hop. Values are for the settled form unless they say otherwise. Only intact H₂ was searched, and a split pair may lie lower. Its turning is treated as a harmonic vibration, which is crude in a wide void. A hop moves an O or H by over 1.5 Å to another site, or changes what an H is bonded to. It keeps any trapped electrons at every minimum and saddle on its way, and in r²SCAN has a barrier back of at least 0.15 eV. Its barrier is r²SCAN's highest saddle over the start, with no zero-point energy or correction for images. Where it has several, those within 0.1 eV of that one were tested too, and some lower ones, as where its prefactor is large. Its rate adds the waiting time over any of them that lengthens the wait by a quarter or more in some method. An untested one may still be the slowest. A rate is along that one way, and counts no time in any minimum but the start. A hop's end may fall further. A single hop may be undone, so these aren't the activation energies of diffusion. Climbing-image nudged elastic bands (NEBs) ran towards the likeliest neighbouring minima. A saddle was sought at each hump, and any that converged was relaxed down both sides, until saddles, or NEBs with no hump, joined the two ends, or a few rounds had run. The lowest hops found are given, with each sort of end in turn. Rates are from harmonic transition-state theory with quantum modes and no thermal expansion, times Skodje and Truhlar's tunnelling factor for a parabolic barrier. A prefactor is one saddle's rate divided by exp(−barrier/kT), so it includes the zero-point energy, which the barrier leaves out. Every method's rate has r²SCAN's prefactor, in which any other mode within 15 cm⁻¹ of zero counts as 15. The modes are the whole cell's, at the lower cutoff. Structures and charges are r²SCAN's. In, Ga and Zn count as bonded to O within 2.65, 2.35 and 2.5 Å, and to H within 2.45, 2.2 and 2.25. A bond to O is broken or made if it passes that by 0.15 Å on both sides. Coordinates are in Å from the O, the vacant site, the H or the middle of two H.", "film's_making": "The film is modelled by 8 cubic, periodic and stoichiometric cells of 154 atoms, with no surface and no hydrogen of their own. A learned potential cooled each from a melt, at 10 K/ps from 1,900 to 700 K, at no pressure. r²SCAN relaxed the cells to zero pressure, though a cube keeps a shear stress of about 1 GPa, and aged them: it put a vacancy (neutral, and +2) or a proton at each O, or a hydride beside each metal atom, relaxed, undid that and relaxed again, and kept any form that was over 0.04 eV lower with no O–O or metal–metal bond. A wider search can still find lower ones. A sputtered or ALD film isn't made so, and its structure may differ.", "known_errors": "At 34 sites r²SCAN's search was repeated with twice the effort and another seed. Of their 50 lowest barriers, 37 stayed within 0.05 eV. The rest moved by a median of 24%, and three several-fold, mostly as the defect began in another form. At the full cutoff and with opposite finite differences, 12 hops' r²SCAN prefactors moved by 0.08 of a decade (root mean square; 20%), but the harmonic approximation itself wasn't tested. Converged again in cells eight times as large, in r²SCAN at the lower cutoff, 61 barriers moved by 0.10 eV (root mean square; 12% of their mean), and most where the defect rearranges the film widely. Nine more had saddles whose filled level lay over r²SCAN's conduction edge or within 0.3 eV of it, and at least four of those ionised. Even with their electrons kept at the defect, the nine fell by 25% on average (17% in HSE06 at those structures), and two by over 75%. At the same structures, 31 r²SCAN barriers differed in VASP by 0.05 eV (root mean square; 6%). Against the RPA at the same structures, 36 barriers of defects with H were on average 12% lower in r²SCAN, and 7 to 8% in HSE06 and DD-PBE0, while HISS's scattered by 12%. For 24 of bare vacancies, the root mean square difference was 5% in HSE06 and DD-PBE0, 10% in r²SCAN and 14% in HISS.", "lab_check": "We found no measured barrier or rate that is known to be this defect's, so these values are unchecked. Models of films' anneals and transistors' drift that were built on like calculations have missed their tests against measurements.", "cell": {"atoms": "In7 Ga21 Zn42 O84", "side_Å": 12.59, "film's_density_g/cm³": 5.44}, "site": "cell 7, site 131, an O that was chosen beside its cell's widest void", "charges": [{"charge": "0", "start": {"hydrogen_is": "H₂", "hydrogen": [{"nearest_O_Å": 2.373, "other_H_Å": 0.749, "Bader_charge_e": -0.03}, {"nearest_O_Å": 2.31, "other_H_Å": 0.749, "Bader_charge_e": 0.02}]}, "search": "33 relaxations at neighbouring places, 30 NEBs and 27 saddles", "hops": [{"hop": "from H₂ to one H on metal and a hydroxyl", "saddles_on_the_way": 1, "H_moves_Å": [1.49, 2.36], "film's_change": {"furthest_move": "O by 0.53 Å", "move_over_0.5_Å": "1 O", "bonds_broken": "1 Zn–O"}, "saddle": {"its_unstable_mode_moves_most": "H", "hydrogen": [{"nearest_O_Å": 2.269, "its_metals": "Zn at 1.76 Å (3 O)", "other_H_Å": 0.922, "Bader_charge_e": -0.34}, {"nearest_O_Å": 1.347, "next_O_Å": 2.83, "between_those_O_Å": 3.14, "nearest_O's_metals": "Zn at 1.92 Å (4 O), Zn at 1.94 Å (4 O), Zn at 1.98 Å (4 O)", "its_metals": "Zn at 1.98 Å (3 O)", "other_H_Å": 0.922, "Bader_charge_e": 0.34}], "atoms_within_3.5_Å_of_the_moving_H_xyz": "H 0.00 0.00 0.00; H 0.10 -0.91 0.06; O -0.16 1.34 -0.07; Zn 0.71 -0.95 -1.58; Zn 1.07 1.76 1.38; Zn -2.14 1.39 -0.04; Zn 0.51 2.14 -1.68; O 2.32 0.35 1.59; O 2.33 0.07 -1.64; O -0.81 -1.03 -2.74; O -2.66 0.50 1.62; Zn 3.19 -0.35 0.06; O -2.84 0.26 -1.62; O 0.74 -2.91 -1.66", "imaginary_wavenumber_cm⁻¹": 627}, "end": {"hydrogen_is": "one H on metal and a hydroxyl", "hydrogen": [{"nearest_O_Å": 2.378, "its_metals": "Zn at 1.60 Å (3 O)", "other_H_Å": 1.358, "Bader_charge_e": -0.42}, {"nearest_O_Å": 1.02, "next_O_Å": 2.84, "between_those_O_Å": 3.16, "nearest_O's_metals": "Zn at 1.97 Å (4 O), Zn at 2.01 Å (4 O), Zn at 2.06 Å (4 O)", "other_H_Å": 1.358, "Bader_charge_e": 0.55}]}, "end_over_the_start_eV": {"r²SCAN": 0.31, "HSE06": 0.28, "DD-PBE0": 0.27, "HISS": 0.27, "HSE06, relaxed": 0.28}, "barrier_eV": {"r²SCAN": 0.5, "HSE06": 0.51, "DD-PBE0": 0.5, "HISS": 0.51, "HSE06, relaxed": 0.51}, "barrier's_range_across_methods": {"eV": 0.01, "percent_of_their_mean": 2}, "zero-point_change_eV": 0.04, "rates": {"100 °C": {"prefactor_THz": 0.51, "log10_of_the_rate_per_second": {"r²SCAN": 5.0, "HSE06": 4.8, "DD-PBE0": 4.9, "HISS": 4.8, "HSE06, relaxed": 4.8}, "range_in_decades": 0.1, "H's_rate_over_D's": 1.9}, "250 °C": {"prefactor_THz": 0.4, "log10_of_the_rate_per_second": {"r²SCAN": 6.8, "HSE06": 6.7, "DD-PBE0": 6.8, "HISS": 6.7, "HSE06, relaxed": 6.7}, "range_in_decades": 0.1, "H's_rate_over_D's": 1.9}, "400 °C": {"prefactor_THz": 0.33, "log10_of_the_rate_per_second": {"r²SCAN": 7.8, "HSE06": 7.7, "DD-PBE0": 7.7, "HISS": 7.7, "HSE06, relaxed": 7.7}, "range_in_decades": 0.1, "H's_rate_over_D's": 1.8}}}, {"hop": "from H₂ to one H on metal and a hydroxyl", "saddles_on_the_way": 1, "H_moves_Å": [1.44, 2.05], "film's_change": {"furthest_move": "Zn by 0.85 Å", "move_over_0.5_Å": "1 Zn and 1 O", "bonds_broken": "1 Zn–O"}, "saddle": {"its_unstable_mode_moves_most": "H", "hydrogen": [{"nearest_O_Å": 2.275, "its_metals": "Zn at 1.91 Å (3 O), Zn at 2.12 Å (4 O)", "other_H_Å": 0.92, "Bader_charge_e": -0.37}, {"nearest_O_Å": 1.356, "next_O_Å": 2.58, "between_those_O_Å": 2.93, "nearest_O's_metals": "Zn at 1.95 Å (4 O), Zn at 1.96 Å (4 O), In at 2.07 Å (5 O)", "other_H_Å": 0.92, "Bader_charge_e": 0.35}], "atoms_within_3.5_Å_of_the_moving_H_xyz": "H 0.00 0.00 0.00; H -0.58 -0.59 -0.40; O 0.91 0.85 0.54; Zn -0.50 0.26 -2.34; Zn 2.20 0.48 -0.87; Zn 0.22 -2.27 -0.84; Zn -0.08 2.54 0.33; O -1.16 1.96 -1.21; In 1.16 -0.09 2.37; O -0.64 -1.20 2.38; O 2.10 -1.55 -0.99; O 1.29 0.99 -2.48; O -0.24 -1.88 -2.61; O 1.90 -2.11 2.00", "imaginary_wavenumber_cm⁻¹": 608}, "end": {"hydrogen_is": "one H on metal and a hydroxyl", "hydrogen": [{"nearest_O_Å": 2.483, "its_metals": "Zn at 1.72 Å (3 O), Zn at 1.78 Å (4 O)", "other_H_Å": 1.505, "Bader_charge_e": -0.46}, {"nearest_O_Å": 0.995, "next_O_Å": 2.53, "between_those_O_Å": 2.92, "nearest_O's_metals": "Zn at 2.05 Å (4 O), Zn at 2.07 Å (4 O), In at 2.14 Å (5 O)", "other_H_Å": 1.505, "Bader_charge_e": 0.57}]}, "end_over_the_start_eV": {"r²SCAN": 0.2, "HSE06": 0.16, "DD-PBE0": 0.17, "HISS": 0.24, "HSE06, relaxed": 0.16}, "barrier_eV": {"r²SCAN": 0.56, "HSE06": 0.58, "DD-PBE0": 0.6, "HISS": 0.67, "HSE06, relaxed": 0.58}, "barrier's_range_across_methods": {"eV": 0.1, "percent_of_their_mean": 17}, "zero-point_change_eV": 0.01, "rates": {"100 °C": {"prefactor_THz": 1.1, "log10_of_the_rate_per_second": {"r²SCAN": 4.4, "HSE06": 4.2, "DD-PBE0": 4.0, "HISS": 3.0, "HSE06, relaxed": 4.2}, "range_in_decades": 1.4, "H's_rate_over_D's": 2.0}, "250 °C": {"prefactor_THz": 0.72, "log10_of_the_rate_per_second": {"r²SCAN": 6.4, "HSE06": 6.2, "DD-PBE0": 6.1, "HISS": 5.4, "HSE06, relaxed": 6.2}, "range_in_decades": 1.0, "H's_rate_over_D's": 2.0}, "400 °C": {"prefactor_THz": 0.52, "log10_of_the_rate_per_second": {"r²SCAN": 7.5, "HSE06": 7.3, "DD-PBE0": 7.2, "HISS": 6.7, "HSE06, relaxed": 7.3}, "range_in_decades": 0.8, "H's_rate_over_D's": 1.9}}}, {"hop": "H₂ moves to another place", "saddles_on_the_way": 1, "H_moves_Å": [3.03, 4.14], "film's_change": {"furthest_move": "O by 0.15 Å"}, "saddle": {"its_unstable_mode_moves_most": "H", "hydrogen": [{"nearest_O_Å": 2.036, "its_metals": "Zn at 2.21 Å (4 O)", "other_H_Å": 0.751, "Bader_charge_e": 0.06}, {"nearest_O_Å": 2.29, "its_metals": "Zn at 2.02 Å (4 O)", "other_H_Å": 0.751, "Bader_charge_e": -0.06}], "atoms_within_3.5_Å_of_the_moving_H_xyz": "H 0.00 0.00 0.00; H -0.48 0.45 0.35; Zn -0.04 -1.42 1.43; O 1.77 -0.47 1.37; Zn 2.36 0.50 -0.13; Zn -0.41 1.45 -1.92; O -1.94 1.29 -0.80; O 1.43 1.51 -1.47; O -1.70 -2.05 0.39; Zn -2.67 -0.51 -0.40; O 0.63 -1.47 -2.33; O -0.74 -0.65 3.00; Zn 1.80 0.01 -2.85", "imaginary_wavenumber_cm⁻¹": 314}, "end": {"hydrogen_is": "H₂", "hydrogen": [{"nearest_O_Å": 2.423, "its_metals": "Zn at 2.00 Å (4 O)", "other_H_Å": 0.797, "Bader_charge_e": -0.24}, {"nearest_O_Å": 1.639, "other_H_Å": 0.797, "Bader_charge_e": 0.21}]}, "end_over_the_start_eV": {"r²SCAN": 0.37, "HSE06": 0.39, "DD-PBE0": 0.38, "HISS": 0.38, "HSE06, relaxed": 0.39}, "barrier_eV": {"r²SCAN": 0.61, "HSE06": 0.64, "DD-PBE0": 0.64, "HISS": 0.64, "HSE06, relaxed": 0.64}, "barrier's_range_across_methods": {"eV": 0.03, "percent_of_their_mean": 5}, "zero-point_change_eV": 0.04, "rates": {"100 °C": {"prefactor_THz": 0.31, "log10_of_the_rate_per_second": {"r²SCAN": 3.2, "HSE06": 2.8, "DD-PBE0": 2.9, "HISS": 2.8, "HSE06, relaxed": 2.8}, "range_in_decades": 0.4, "H's_rate_over_D's": 1.2}, "250 °C": {"prefactor_THz": 0.37, "log10_of_the_rate_per_second": {"r²SCAN": 5.7, "HSE06": 5.4, "DD-PBE0": 5.5, "HISS": 5.4, "HSE06, relaxed": 5.4}, "range_in_decades": 0.3, "H's_rate_over_D's": 1.3}, "400 °C": {"prefactor_THz": 0.4, "log10_of_the_rate_per_second": {"r²SCAN": 7.0, "HSE06": 6.8, "DD-PBE0": 6.9, "HISS": 6.8, "HSE06, relaxed": 6.8}, "range_in_decades": 0.2, "H's_rate_over_D's": 1.3}}}]}], "note_on_the_runs": "A run of rough relaxations has up to four, with the time of all and the steps of the longest.", "run_times": ["rough r²SCAN relaxations of a search, in our DFT code, 9 runs (156 atoms): 94 to 477 s each on 8 vCPUs (AMD EPYC).", "rough r²SCAN bands, with their saddles and descents, in our DFT code, 30 runs (156 atoms): 116 to 1,707 s each on 8 vCPUs (AMD EPYC, Intel Xeon).", "r²SCAN saddle search and single point, in our DFT code, 3 runs (156 atoms): 263 to 327 s each on 8 vCPUs (AMD EPYC).", "single points in HSE06, DD-PBE0, HISS, with the search for lower states, in our DFT code, 6 runs (156 atoms): 34 to 55 s each on one H200.", "HSE06 saddle search and single point, in our DFT code, 3 runs (156 atoms): 22 to 28 s each on one H200.", "r²SCAN relaxation and single point, in our DFT code, 3 runs (156 atoms): 232 to 258 s each on 8 vCPUs (AMD EPYC).", "HSE06 relaxation and single point, in our DFT code, 3 runs (156 atoms): 23 to 39 s each on one H200.", "the whole cell's rough r²SCAN force constants, by finite differences, in our DFT code, 4 runs (156 atoms): 143 to 167 s each on one H200."]}